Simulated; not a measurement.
{"material": "P6₃/mmc Zn(0001) on R-3 CaSnO₃(0001)", "family": "metals on semiconductors and insulators", "design": {"substrate": "CaSnO3 R-3", "film": "Zn", "fit": 1}, "method": "One abrupt interface between two stoichiometric slabs in vacuum, at 0 K, with the film strained to the substrate. Indices are on the axes of each space group's standard setting. Each crystal was relaxed beforehand in r²SCAN+rVV10 in VASP. The learned potential PET-MAD ranked its faces and endings, and with D3 chose the arrangement, and but for magnetic metals and some other magnets set the film's thinning and inner displacements and each slab's far face, which DFT holds as they are. r²SCAN+rVV10 in our DFT code (PAW, 480 eV, dipole correction) relaxed up to 6 Å on each side of the interface, and the same atoms of each slab alone, for up to three pairs of endings. The values are those of the pair with the highest work of separation less the cost of its two cuts, which is the potential's less what the bare slabs gain in DFT. Band edges are those of the unstrained bulk crystals in HSE06, plus any spin–orbit shift from r²SCAN in VASP, lined up by the atoms' potentials in each slab's middle, and followed to the interface along any field there.", "check_against_measurements": {"summary": "The barriers were compared with published measurements on 249 pairs, whatever face was measured and with a pair's two barriers related by its measured gap, and were 0.45 eV off for electrons and 0.53 for holes (root mean square), with the largest misses on wide gaps. Their differences between two substrates under one metal beat predicting none, though for electrons only narrowly without the gaps of over 5 eV, but those between two metals on one substrate didn't: they were 0.44 eV off against 0.38, though 70% of those measured at 0.2 eV or more had the right sign. The works were compared with those of 62 pairs, mostly from liquid drops on ceramics or glass and then raised by 28% (the median by which the solid metals' calculated surface energies exceed their liquids' measured surface tensions), and were 0.76 J/m² too high on average, most of all on nitrides, SiC and diamond, and their differences were worse than predicting none (1.04 against 0.54 J/m²). The dipole is unchecked. Where two metals' barriers were calculated to differ by 0.65 eV or more, the measured difference was typically a third of that, so a ranking of metals is the calculation's, and may not hold in real contacts. The 25 electron barriers that were calculated at 0.6 eV or less, with 1.5 eV or more for holes, were 0.5 eV too low on average. About a fifth of the library was added after this comparison: most of its magnets, ordered alloys and semimetals, every crystal of over 24 atoms, and those with Pr, Nd or a noble gas. Eleven electron barriers with those metals, seven of them Cr's, were then 0.77 eV off, or 0.43 without Cr on BN, which was 2.2 eV too low. Three more were stopped unfinished.", "properties": {"electron barrier": {"bar": "missed, with an error in a change of substrate of 0.63 eV, against a bar of 0.40 and 1.31 for predicting no change", "least_change_taken_as_resolved": "0.65 eV"}, "hole barrier": {"bar": "missed, with an error in a change of substrate of 0.80 eV, against a bar of 0.40 and 1.71 for predicting no change", "least_change_taken_as_resolved": "0.8 eV"}}, "failed": {"a barrier's change between two metals on one substrate": "an error of 0.44 eV, against a bar of 0.40 and 0.38 for predicting no change", "work of separation": "an error in a change of 1.04 J/m², against a bar of 0.45 and 0.54 for predicting no change"}}, "warnings": ["Nothing tests how far the two crystals would react in time, or whether this interface could be grown. Other faces, endings or oxygen contents can give very different values."], "caution": "Some of these results are doubtful; see the notes after them.", "substrate": {"formula": "CaSnO3", "space_group": "R-3", "lattice_lengths_A": [5.504, 5.504, 15.254], "face": "(0001)", "cells_in_the_ending": 1, "outer_planes_before_relaxing": "Ca, O₃ at 0.9 Å, Sn at 1.9 Å, Sn at 2.3 Å", "on_the_relaxed_bare_face": "each element's outermost atom lies at a depth of 0.0 Å for Ca, 0.6 Å for O and 1.6 Å for Sn", "hse06_gap_eV": 4.8, "r2scan_rvv10_gap_without_spin_orbit_coupling_eV": 3.74, "spin_orbit_coupling_included": true, "bare_ionisation_energy_eV": 5.34, "bare_electron_affinity_eV": 0.54}, "film": {"formula": "Zn", "space_group": "P6_3/mmc", "lattice_lengths_A": [2.628, 2.628, 4.727], "face": "(0001)", "cells_in_the_ending": 1, "outer_planes_before_relaxing": "Zn, Zn at 2.4 Å", "note": "The lattice lengths are the unstrained crystal's, and the bare levels the strained film's.", "bare_work_function_eV": 4.5}, "fit": "4 cells of Zn(0001) on 1 of CaSnO₃(0001), with [2-1-10] along [1-210], in 26.2 Å² and 60 atoms; the film is strained by +4.7% and +4.7% in the plane and −9.9% along its normal", "values": {"electron_barrier_eV": 1.39, "hole_barrier_eV": 3.42, "work_of_separation_J_per_m2": 0.51, "shortest_distance_across_A": 2.67, "interface_dipole_eV": 2.58}, "standard_errors": {}, "definitions": {"electron_barrier_eV": "The substrate's conduction edge less the Fermi level.", "hole_barrier_eV": "The Fermi level less the substrate's valence edge.", "work_of_separation_J_per_m2": "The energy to part the interface into two relaxed slabs, with the film still strained.", "shortest_distance_across_A": "The shortest distance between an atom of the substrate and one of the film.", "interface_dipole_eV": "How far joining raises the film's levels against the substrate's, from where a common vacuum level puts them."}, "search": ["the learned potential PET-MAD, with D3's dispersion, relaxed 32 placings, and has a work of separation of 0.60 J/m² for this one", "CaSnO₃ ends, before relaxing and in one cell of its face, in Ca, O₃ at 0.9 Å, Sn at 1.9 Å, Sn at 2.3 Å", "Zn ends, before relaxing and in one cell of its face, in Zn, Zn at 2.4 Å"], "other_endings": [], "bonding": "shortest distance across 2.67 Å (Zn–O, the film's atom first); contacts within 1.17 times their covalent radii and 0.7 Å of both atoms' shortest: Zn–Ca 3.8 per nm² at 2.89 Å", "structure": {"cell_A": [[5.504, 0.0, 0.0], [-2.752, 4.766, 0.0], [0.0, 0.0, 43.2]], "symbols": "Ca O O O Sn Sn O O O Ca Ca O O O Sn Sn O O O Ca Ca O O O Sn Sn O O O Ca Ca O O O Sn Sn O O O Ca Zn Zn Zn Zn Zn Zn Zn Zn Zn Zn Zn Zn Zn Zn Zn Zn Zn Zn Zn Zn", "substrate_atoms": 40, "positions_from_the_learned_potential_A": [[-2.75, 4.77, 6.57], [1.07, 1.77, 7.24], [3.43, 0.04, 7.24], [3.75, 2.96, 7.24], [0.0, 3.18, 8.26], [2.75, 1.59, 8.47], [1.66, 3.0, 9.55], [-0.67, 4.7, 9.55], [-0.98, 1.83, 9.54], [-2.75, 4.76, 10.5], [-0.0, 3.18, 11.37], [3.88, 0.17, 12.31], [3.42, 3.27, 12.31], [0.96, 1.32, 12.31], [2.75, 1.59, 13.28], [0.0, 0.0, 13.66], [4.38, 1.42, 14.64], [2.09, 3.08, 14.64], [1.79, 0.26, 14.64], [-0.0, 3.18, 15.57], [2.75, 1.59, 16.46], [-1.63, 3.35, 17.39], [0.67, 1.68, 17.39], [0.96, 4.5, 17.39], [2.75, 4.77, 18.37], [0.0, 3.18, 18.75], [-1.12, 4.6, 19.72], [-0.67, 1.5, 19.72], [1.79, 3.44, 19.72], [2.75, 1.59, 20.64], [2.75, 4.76, 21.5], [1.08, 1.74, 22.53], [3.46, 0.04, 22.52], [3.68, 2.96, 22.53], [-0.02, 3.16, 23.58], [2.75, 1.56, 23.79], [1.61, 2.85, 24.93], [-0.61, 4.69, 24.83], [-1.04, 1.85, 24.81], [2.75, 4.75, 25.29], [2.8, 0.03, 36.63], [4.18, 0.82, 34.4], [2.81, 0.02, 32.24], [4.14, 0.86, 30.1], [2.71, 0.11, 27.63], [0.05, 0.03, 36.63], [1.43, 0.82, 34.4], [0.05, 0.02, 32.24], [1.46, 0.82, 30.11], [0.02, 0.05, 28.13], [1.43, 2.41, 36.63], [2.8, 3.2, 34.4], [1.43, 2.41, 32.24], [2.8, 3.17, 30.11], [1.42, 2.51, 27.16], [-1.32, 2.41, 36.63], [0.05, 3.2, 34.4], [-1.32, 2.41, 32.24], [0.13, 3.18, 29.8], [-1.38, 2.39, 27.66]], "relaxed_positions_A": [[-2.75, 4.77, 6.57], [1.07, 1.77, 7.24], [3.43, 0.04, 7.24], [3.75, 2.96, 7.24], [0.0, 3.18, 8.26], [2.75, 1.59, 8.47], [1.66, 3.0, 9.55], [-0.67, 4.7, 9.55], [-0.98, 1.83, 9.54], [-2.75, 4.76, 10.5], [0.0, 3.18, 11.37], [3.88, 0.17, 12.31], [3.42, 3.27, 12.31], [0.96, 1.32, 12.31], [2.75, 1.59, 13.28], [0.0, 0.0, 13.66], [4.38, 1.42, 14.64], [2.09, 3.08, 14.64], [1.79, 0.26, 14.64], [0.0, 3.18, 15.57], [2.75, 1.59, 16.46], [-1.63, 3.35, 17.39], [0.67, 1.68, 17.39], [0.96, 4.5, 17.39], [2.75, 4.77, 18.37], [0.0, 3.18, 18.75], [-1.12, 4.6, 19.72], [-0.67, 1.5, 19.72], [1.79, 3.44, 19.72], [2.75, 1.59, 20.66], [2.75, 4.76, 21.52], [1.09, 1.75, 22.51], [3.45, 0.06, 22.51], [3.71, 2.95, 22.51], [-0.0, 3.17, 23.58], [2.75, 1.58, 23.79], [1.63, 2.91, 24.86], [-0.63, 4.71, 24.81], [-1.02, 1.85, 24.81], [2.75, 4.76, 25.35], [2.78, 0.05, 36.84], [4.15, 0.84, 34.6], [2.78, 0.04, 32.45], [4.12, 0.86, 30.24], [2.73, 0.06, 27.73], [0.03, 0.05, 36.84], [1.4, 0.84, 34.6], [0.03, 0.04, 32.45], [1.44, 0.85, 30.25], [0.02, 0.05, 28.24], [1.4, 2.43, 36.84], [2.78, 3.22, 34.6], [1.4, 2.42, 32.45], [2.77, 3.18, 30.25], [1.41, 2.48, 27.49], [-1.35, 2.43, 36.84], [0.03, 3.22, 34.6], [-1.35, 2.42, 32.45], [0.04, 3.21, 30.1], [-1.35, 2.39, 27.75]], "largest_force_eV_per_A": 0.066}, "notes_on_the_results": {"known_limit": "Against measurements of liquid metals on crystals with a gap, this method's works of separation did worse than predicting no change. They are those of ideal, clean faces, and can be many times the measured ones, above all on diamond, SiC and nitrides. Our DFT code often warns that a k-mesh, which is shifted off Γ, lacks the crystal's symmetry. For 107 bulk crystals with that warning, the HSE06 gaps were within 0.1 eV of VASP's. Its effect on the slabs is untested. "}, "run_times": ["structure search with the learned potential PET-MAD and D3 (60 atoms): 146 s on 16 vCPUs (AMD EPYC).", "r²SCAN+rVV10 potentials and edges of a bulk crystal in our DFT code (10 atoms): 6 s on 16 vCPUs (AMD EPYC).", "HSE06 band edges of a bulk crystal in our DFT code (10 atoms): 25 s on 16 vCPUs (Intel Xeon).", "r²SCAN+rVV10 relaxation of a slab in our DFT code (60 atoms): 478 s on 16 vCPUs (Intel Xeon).", "r²SCAN+rVV10 single point of a slab in our DFT code, 3 runs (20 to 60 atoms): 44 to 185 s each on 16 vCPUs (Intel Xeon).", "r²SCAN+rVV10 relaxation of a slab in our DFT code, 2 runs (20 to 40 atoms): 27 to 31 s each on 16 vCPUs (AMD EPYC, Intel Xeon)."]}